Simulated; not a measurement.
{"film": "amorphous In–Zn oxide (In:Zn = 1:3)", "defect": "one F in place of an O", "series": "F atoms in place of O in amorphous In–Zn oxide (In:Zn = 1:3), from site to site", "method": "Plane-wave PAW DFT in our DFT code, at the one k-point (¼, ¼, ¼) and at the film's own fixed lattice. r²SCAN found the structures, with the middle of a smooth cutoff at 330 eV in the searches and then at 540 eV. HSE06, DD-PBE0 and HISS are single points at those structures, at 510 eV. DD-PBE0 has 1/ε∞ = 0.252 of exact exchange, by the film's calculated ε∞, and HISS is a double range-separated hybrid. An even number of electrons was relaxed without spin, and then tested for a lower magnetic state in r²SCAN, but not in the hybrids. \"HSE06, relaxed\" is no single point, but has each structure converged again in HSE06. At each charge DFT relaxed starting structures about the site. Where a first round of those gave a form of the wanted sort, with an even number of electrons, a learned potential proposed more. The lowest form of that sort was taken, which needn't be the lowest in the cell. Where hops were searched, it then settled, step by step, into any lower minimum that it reaches with its charge kept, either over less than 0.2 eV or, if that minimum is no hop away, by a way no higher than its lowest hop. The film wasn't annealed about it. At +1 it's the ion F⁻ at the chosen O's site, or within 2.5 Å of it. At −1, r²SCAN searched for a form that traps two further electrons on metals, of which one lies within 4.2 Å of that site or of the ion. Where there is none, or the level (+1/−1) lies over the conduction edge, it's a shallow donor as far as this search shows, and any such trap is at most metastable. Its starts had the ion at or beside its site, so that form and level are for an ion that has had no time to diffuse away. Parting into a neutral vacancy and a distant ion is often lower, and is estimated apart, where both were calculated. That adds the vacancy's formation energy to that of the added ion that is its cell's lowest in r²SCAN, with no interaction or barrier. Charge 0 wasn't searched, since all three traps of one electron that we tested gave it to the band in a larger cell. A hop moves the defect by over 1.5 Å, or changes which anions are bonded to each other. It keeps its charge all the way, and in r²SCAN has a barrier back of at least 0.15 eV. Ways on which the charge leaves for a band weren't aimed at, and don't count. A move of under 2.5 Å counts only if the ion both loses a metal and gains one. Changing places with an O was hardly searched. A hop may only cross the void that it's in, and leaving that can take several times as much, so the lowest doesn't show how mobile it is. Its hops were aimed at places between the film's atoms. Most leave its own site vacant, though an O may move in. Those by way of a second vacancy, which may be far lower, weren't searched. A hop's barrier is r²SCAN's highest saddle over the start, with no zero-point energy or correction for images. Where it has several, those within 0.1 eV of that one were tested too, and some lower ones, as where its prefactor is large. Its rate adds the waiting time over any of them that lengthens the wait by a quarter or more in some method. An untested one may still be the slowest. A rate is along that one way, and counts no time in any minimum but the start. A hop's end may fall further. A single hop may be undone, so these aren't the activation energies of diffusion. Climbing-image nudged elastic bands (NEBs) ran towards the likeliest neighbouring minima. A saddle was sought at each hump, and any that converged was relaxed down both sides, until saddles, or NEBs with no hump, joined the two ends, or a few rounds had run. The lowest hops found are given, with each sort of end in turn. Rates are from harmonic transition-state theory with quantum modes and no thermal expansion, times Skodje and Truhlar's tunnelling factor for a parabolic barrier. A prefactor is one saddle's rate divided by exp(−barrier/kT), so it includes the zero-point energy, which the barrier leaves out. Every method's rate has r²SCAN's prefactor, in which any other mode within 15 cm⁻¹ of zero counts as 15. The modes are the whole cell's, at the lower cutoff. Structures and charges are r²SCAN's. A way that was still unjoined after a few rounds of NEBs was dropped, unless those put it under every joined hop, in which case more were run. In, Ga and Zn count as bonded to O, F or N within 2.65, 2.35 and 2.5 Å, and to Cl within 0.35 more. Two anions are bonded within 2.1 Å, or 2.3 with Cl. A metal's count of O leaves out an added O₂. Its bond to O is broken or made if it passes that length by 0.15 Å on both sides.", "film's_making": "The film is modelled by 7 cubic, periodic and stoichiometric cells of 153 atoms, with no surface and no hydrogen of their own. A learned potential cooled each from a melt, at 30 K/ps from 1,900 to 700 K, at no pressure. Most compositions were cooled more slowly, but those like this one then tend to crystallise. 3 more of this film's cells were dropped for beginning to crystallise. r²SCAN relaxed the cells to zero pressure, though a cube keeps a shear stress of about 1 GPa, and aged them: it put a vacancy (neutral, and +2) or a proton at each O, or a hydride beside each metal atom, relaxed, undid that and relaxed again, and kept any form that was over 0.04 eV lower with no O–O or metal–metal bond. A wider search can still find lower ones. A sputtered or ALD film isn't made so, and its structure may differ.", "known_errors": "At 14 sites of seven such defects in two compositions, r²SCAN's search was repeated with about twice the starts and paths. Two, of F and Cl in an O's place, found lower starts and hadn't ended. Of the others' 14 lowest barriers, eight stayed within 0.05 eV, and six fell, by 3 to 23%, so a lower hop is often missed. Converged again in cells four times as large, in r²SCAN at the lower cutoff, 13 barriers moved by 0.06 eV (root mean square; 4% of their mean), and one of them by about 20%. Another, which moves 26 atoms, didn't converge there. At the same structures, 94 r²SCAN barriers, none of them O₂'s, differed in VASP by 0.05 eV (root mean square; 4% of their mean), and the oxide ion's by 9%. Against the RPA at the same structures, 131 barriers of F, Cl, N₂ and the oxide ion differed by 8% in r²SCAN, 4% in HSE06, 5% in DD-PBE0 and 14% in HISS (root mean squares, over their mean of 1.3 eV). These defects' prefactors weren't tested, and nor was the harmonic approximation.", "lab_check": "We know of no measured barrier or rate that is surely this defect's, so these values are unchecked.", "cell": {"atoms": "In18 Zn54 O81", "side_Å": 12.36, "film's_density_g/cm³": 6.03}, "site": "cell 4, site 100 (InZn3), an O that was chosen at random, apart from its cell's others", "charges": [{"charge": "+1", "start": {"it_is": "a fluoride ion", "its_anions": [{"atom": "F", "its_metals_(and_how_many_O_each_has)": "Zn at 2.04 Å (3 O), Zn at 2.08 Å (3 O), In at 2.39 Å (5 O)", "Bader_charge_e": -0.8}]}, "search": "18 relaxations at neighbouring places, 15 NEBs and 10 saddles, some of which may be the same", "hops": [{"hop": "F moves to another place", "its_move_Å": 2.52, "its_metals": {"kept": "none", "lost": "InZn2", "gained": "InZn3"}, "from_its_site_at_the_start_and_the_end_Å": [0.3, 2.4], "an_O_ends_within_1_Å_of_where_it_was": true, "saddles_on_the_way": 1, "film's_change": {"furthest_move": "F by 2.52 Å", "move_over_0.5_Å": "1 F, 1 O and 2 Zn", "bonds_broken": "3 Zn–O", "bonds_made": "3 Zn–O"}, "saddle": {"its_unstable_mode_moves_most": "O", "its_anions": [{"atom": "F", "its_metals_(and_how_many_O_each_has)": "Zn at 2.05 Å (5 O), Zn at 2.11 Å (4 O)", "Bader_charge_e": -0.81}], "moving_O's_metals": "Zn at 1.92 Å (4 O), Zn at 2.06 Å (5 O), In at 2.08 Å (5 O)", "atoms_within_3.5_Å_of_the_moving_O_xyz": "O 0.00 0.00 0.00; Zn -0.43 -1.71 0.76; Zn 0.79 1.69 0.88; In -0.31 0.97 -1.81; F -1.05 2.41 0.35; O 1.48 2.13 -1.22; Zn -2.94 0.14 0.90; Zn 2.96 0.78 -0.94; O -1.48 -2.83 -0.43; O -0.82 -1.40 2.83; O 1.16 -2.84 1.23; O 0.16 1.73 2.83; O -1.23 -0.66 -3.06", "imaginary_wavenumber_cm⁻¹": 68}, "end": {"it_is": "a fluoride ion", "its_anions": [{"atom": "F", "its_metals_(and_how_many_O_each_has)": "Zn at 2.06 Å (5 O), Zn at 2.15 Å (4 O), Zn at 2.41 Å (4 O), In at 2.58 Å (5 O)", "Bader_charge_e": -0.82}]}, "end_over_the_start_eV": {"r²SCAN": 0.58, "HSE06": 0.72, "DD-PBE0": 0.72, "HISS": 0.89, "HSE06, relaxed": 0.72}, "barrier_eV": {"r²SCAN": 0.92, "HSE06": 1.05, "DD-PBE0": 1.06, "HISS": 1.22, "HSE06, relaxed": 1.06}, "barrier's_range_across_methods": {"eV": 0.3, "percent_of_their_mean": 28}, "zero-point_change_eV": -0.06, "rates": {"100 °C": {"prefactor_THz": 71.0, "log10_of_the_rate_per_second": {"r²SCAN": 1.4, "HSE06": -0.4, "DD-PBE0": -0.4, "HISS": -2.6, "HSE06, relaxed": -0.5}, "range_in_decades": 4.0}, "250 °C": {"prefactor_THz": 60.0, "log10_of_the_rate_per_second": {"r²SCAN": 4.9, "HSE06": 3.6, "DD-PBE0": 3.6, "HISS": 2.0, "HSE06, relaxed": 3.6}, "range_in_decades": 2.9}, "400 °C": {"prefactor_THz": 57.0, "log10_of_the_rate_per_second": {"r²SCAN": 6.9, "HSE06": 5.9, "DD-PBE0": 5.8, "HISS": 4.6, "HSE06, relaxed": 5.8}, "range_in_decades": 2.2}}}], "barriers_of_the_other_hops_that_were_found,_in_r²SCAN_at_the_lower_cutoff_eV": [1.65], "notes": ["r²SCAN's search also met a minimum 0.77 eV under the start, with the defect 2.8 Å away and 3 of the atoms moved by over 0.5 Å."]}], "note_on_the_runs": "A run of rough relaxations has up to four, with the time of all and the steps of the longest.", "run_times": ["rough r²SCAN relaxations of a search, in our DFT code, 5 runs (153 atoms): 436 to 802 s each on 4 vCPUs (AMD EPYC).", "rough r²SCAN bands, with their saddles and descents, in our DFT code, 15 runs (153 atoms): 262 to 6,508 s each on 4 vCPUs (AMD EPYC, Intel Xeon).", "r²SCAN saddle search and single point, in our DFT code (153 atoms): 230 s on 8 vCPUs (AMD EPYC).", "single points in HSE06, DD-PBE0, HISS, with the search for lower states, in our DFT code, 2 runs (153 atoms): 539 to 639 s each on 16 vCPUs (AMD EPYC).", "HSE06 saddle search and single point, in our DFT code (153 atoms): 550 s on 16 vCPUs (AMD EPYC).", "r²SCAN relaxation and single point, in our DFT code (153 atoms): 147 s on 8 vCPUs (AMD EPYC).", "HSE06 relaxation and single point, in our DFT code (153 atoms): 365 s on 16 vCPUs (AMD EPYC).", "the whole cell's rough r²SCAN force constants, by finite differences, in our DFT code, 2 runs (153 atoms): 152 to 162 s each on one H100."]}